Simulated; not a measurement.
{"material": "Cc BiScO₃(010) on P-4m2 InGaAs₂(112) [zincblende (110)]", "family": "junctions of semiconductors and insulators", "design": {"substrate": "InGaAs2", "film": "BiScO3", "fit": 1}, "method": "One abrupt interface between two stoichiometric slabs in vacuum, at 0 K, with the film strained to the substrate. Indices are on the axes of each space group's standard setting. Each crystal was relaxed beforehand in r²SCAN+rVV10 in VASP. The learned potential PET-MAD ranked its faces and endings, and with D3 chose the arrangement, and but for magnetic metals and some other magnets set the film's thinning and inner displacements and each slab's far face, which DFT holds as they are. r²SCAN+rVV10 in our DFT code (PAW, 480 eV, dipole correction) relaxed up to 6 Å on each side of the interface, and the same atoms of each slab alone, for up to three pairs of endings. The values are those of the pair with the highest work of separation less the cost of its two cuts, which is the potential's less what the bare slabs gain in DFT. That pair's bare film is then compared, by its shape, with a table, made once beforehand, of the substrates that this library's calculations relaxed for the same cut of its face. Here the most like of them lies clearly above the lowest in a cell that tiles this one, of those with no more paired anions. So the film is also started from that lowest slab, strained to fit, and relaxed and run in the same way as the search's. It ends 0.13 J/m² lower, so the work of separation, the film's bare levels and the dipole are that film's. The field that carries the film's band edges to the interface in the joined cell is still fitted with the search's own film. Band edges are those of the unstrained bulk crystals in HSE06, plus any spin–orbit shift, lined up by the atoms' potentials in each slab's middle, and followed to the interface along any field there. The spin–orbit shifts of BiScO₃ are HSE06's own, on that build. They're how far the whole zone's edges move, against the mean potential, when the coupling is turned on. The spin–orbit shifts of InGaAs₂ are from r²SCAN in VASP.", "check_against_measurements": {"summary": "The valence offsets were compared with published measurements on 103 pairs, whatever face was measured, and the conduction offsets on 40, many of them derived from measured gaps. They were 0.91 and 0.93 eV off (root mean square). Half of the valence offsets were within 0.38 eV, but 19 missed by over 1 eV, and the worst by 3.9 eV. Sorted afterwards, those with a face that is said to be made neutral by a partly filled plane, or with a warning of a field, did no better than predicting no change, and those with a gap of over 6 eV were about 1.2 eV off. The work and the dipole are unchecked. About a fifth of the library was added after this comparison: most of its magnets, ordered alloys and semimetals, every crystal of over 24 atoms, and those with Pr, Nd or a noble gas.", "properties": {"valence offset": {"bar": "missed, with a mean error in a change of 0.92 eV, against a bar of 0.35 and 1.76 for predicting no change", "least_change_taken_as_resolved": "0.95 eV"}, "conduction offset": {"bar": "missed, with a mean error in a change of 0.70 eV, against a bar of 0.35 and 1.42 for predicting no change", "least_change_taken_as_resolved": "0.95 eV"}}}, "warnings": ["InGaAs₂ is a small ordered cell, which stands for a crystal whose mixed atoms are usually disordered. Its gap and band edges may differ from a random one's by a few tenths of an eV.", "Nothing tests how far the two crystals would react in time, or whether this interface could be grown. Other faces, endings or oxygen contents can give very different values."], "caution": "Some of these results are doubtful; see the notes after them.", "substrate": {"formula": "InGaAs2", "space_group": "P-4m2", "lattice_lengths_A": [4.129, 4.129, 5.929], "face": "(112)", "cells_in_the_ending": 1, "outer_planes_before_relaxing": "InGaAs₂, InGaAs₂ at 2.2 Å", "on_the_relaxed_bare_face": "each element's outermost atom lies at a depth of 0.0 Å for As, 0.7 Å for In and 0.8 Å for Ga", "hse06_gap_eV": 0.56, "r2scan_rvv10_gap_without_spin_orbit_coupling_eV": 0.33, "spin_orbit_coupling_included": true, "bare_ionisation_energy_eV": 5.04, "bare_electron_affinity_eV": 4.48}, "film": {"formula": "BiScO3", "space_group": "Cc", "lattice_lengths_A": [9.855, 5.791, 10.05], "face": "(010)", "cells_in_the_ending": 1, "outer_planes_before_relaxing": "O₄, Bi₂O₂ at 0.9 Å, Sc₄ at 1.3 Å, Bi₂O₂ at 1.7 Å", "on_the_relaxed_bare_face": "each element's outermost atom lies at a depth of 0.0 Å for Bi, 0.5 Å for O and 1.4 Å for Sc", "note": "The lattice lengths are the unstrained crystal's, and the bare levels the strained film's.", "hse06_gap_eV": 3.52, "r2scan_rvv10_gap_without_spin_orbit_coupling_eV": 3.1, "spin_orbit_coupling_included": true, "bare_ionisation_energy_eV": 6.49, "bare_electron_affinity_eV": 2.97}, "fit": "1 cell of BiScO₃(010) on 2 of InGaAs₂(112), with [001] along [20-1], in 97.2 Å² and 228 atoms; the film is strained by +3.5% and −0.1% in the plane and −0.5% along its normal", "values": {"valence_offset_eV": -2.28, "conduction_offset_eV": 0.67, "work_of_separation_J_per_m2": 0.81, "shortest_distance_across_A": 1.83, "interface_dipole_eV": -0.83, "alignment": "straddling (type I), with the lower conduction edge in InGaAs₂ and the higher valence edge in InGaAs₂"}, "standard_errors": {}, "definitions": {"valence_offset_eV": "The film's valence edge less the substrate's.", "conduction_offset_eV": "The film's conduction edge less the substrate's.", "work_of_separation_J_per_m2": "The energy to part the interface into two relaxed slabs, with the film still strained.", "shortest_distance_across_A": "The shortest distance between an atom of the substrate and one of the film.", "interface_dipole_eV": "How far joining raises the film's levels against the substrate's, from where a common vacuum level puts them."}, "search": ["the learned potential PET-MAD, with D3's dispersion, relaxed 32 placings, and has a work of separation of 0.96 J/m² for this one, against its own bare slabs", "InGaAs₂ ends, before relaxing and in one cell of its face, in InGaAs₂, InGaAs₂ at 2.2 Å", "BiScO₃ ends, before relaxing and in one cell of its face, in O₄, Bi₂O₂ at 0.9 Å, Sc₄ at 1.3 Å, Bi₂O₂ at 1.7 Å", "InGaAs₂'s indices are on its ordered cell's axes, and its (112) is the (110) face of its parent zincblende"], "other_endings": [], "bonding": "shortest distance across 1.83 Å (O–Ga, the film's atom first); contacts within 1.17 times their covalent radii and 0.7 Å of both atoms' shortest: O–Ga 2.1 per nm² at 1.83–1.93 Å, O–In 1.0 per nm² at 2.19 Å, Bi–As 2.1 per nm² at 2.73 Å", "structure": {"cell_A": [[5.839, 8.321, 0.0], [-5.839, 8.321, 0.0], [0.0, 0.0, 56.0]], "symbols": "As In Ga As As In Ga As As In Ga As As In Ga As As In Ga As As In Ga As As In Ga As As In Ga As As In Ga As As In Ga As As In Ga As As In Ga As As In Ga As As In Ga As As In Ga As As In Ga As As In Ga As As In Ga As As In Ga As As In Ga As As In Ga As As In Ga As O O O O O O Bi Bi Sc Sc Sc Sc Bi Bi O O O O O O O O O O O O Bi Bi Sc Sc Sc Sc Bi Bi O O O O O O O O O O O O Bi Bi Sc Sc Sc Sc Bi Bi O O O O O O O O O O O O Bi Bi Sc Sc Sc Sc Bi Bi O O O O O O O O O O O O Bi Bi Sc Sc Sc Sc Bi Bi O O O O O O O O O O O O Bi Bi Sc Sc Sc Sc Bi Bi O O O O O O O O O O O O Bi Bi Sc Sc Sc Sc Bi Bi O O O O O O", "substrate_atoms": 88, "positions_from_the_learned_potential_A": [[-1.53, 10.0, 6.56], [-0.41, 3.92, 7.3], [5.42, 8.0, 7.36], [4.08, 6.08, 6.72], [1.47, 7.96, 8.9], [-2.9, 10.12, 8.83], [2.93, 5.97, 8.91], [1.48, 3.97, 9.07], [-1.47, 14.24, 10.95], [-0.02, 8.09, 11.07], [-0.02, 3.9, 11.06], [-1.51, 10.24, 11.09], [1.46, 3.85, 13.04], [2.92, 6.02, 13.12], [-2.92, 10.18, 13.12], [1.46, 8.18, 13.21], [-1.46, 10.13, 15.12], [-0.0, 12.29, 15.2], [-0.0, 8.13, 15.2], [-1.46, 14.46, 15.29], [1.46, 8.08, 17.2], [-2.92, 10.24, 17.28], [2.92, 6.08, 17.28], [1.46, 4.09, 17.37], [-1.46, 14.35, 19.28], [0.0, 8.19, 19.36], [-0.0, 12.35, 19.36], [-1.46, 10.36, 19.45], [1.46, 3.98, 21.36], [2.92, 6.15, 21.44], [-2.92, 10.31, 21.44], [1.46, 8.31, 21.53], [-1.51, 10.24, 23.52], [0.06, 4.06, 23.57], [-0.03, 8.25, 23.48], [4.38, 6.27, 23.62], [1.51, 8.11, 25.43], [-2.83, 10.36, 25.85], [3.04, 6.12, 25.71], [1.5, 4.19, 25.77], [4.18, 5.98, 27.87], [-0.13, 16.39, 27.74], [-0.22, 4.14, 27.54], [-1.27, 10.59, 28.09], [4.31, 10.0, 6.56], [-0.41, 12.24, 7.3], [-0.42, 8.0, 7.36], [-1.76, 6.08, 6.72], [-4.37, 7.96, 8.9], [2.94, 10.12, 8.83], [-2.91, 5.97, 8.91], [1.48, 12.29, 9.07], [-1.47, 5.92, 10.95], [-0.02, 16.42, 11.07], [-0.02, 12.22, 11.06], [4.33, 10.24, 11.09], [1.46, 12.17, 13.04], [-2.92, 6.02, 13.12], [2.92, 10.18, 13.12], [-4.38, 8.18, 13.21], [4.38, 10.13, 15.12], [-0.0, 3.97, 15.2], [-0.0, 16.45, 15.2], [-1.46, 6.13, 15.29], [-4.38, 8.08, 17.2], [2.92, 10.24, 17.28], [-2.92, 6.08, 17.28], [1.46, 12.41, 17.37], [-1.46, 6.03, 19.28], [-0.0, 16.52, 19.36], [-0.0, 4.03, 19.36], [4.38, 10.36, 19.45], [1.46, 12.3, 21.36], [-2.92, 6.15, 21.44], [2.92, 10.31, 21.44], [-4.38, 8.31, 21.53], [4.39, 10.26, 23.4], [-0.06, 12.4, 23.48], [0.02, 16.6, 23.55], [-1.42, 6.23, 23.54], [-4.42, 8.25, 25.57], [2.79, 10.35, 25.44], [-3.0, 6.28, 25.4], [1.48, 12.57, 25.57], [-1.61, 6.18, 27.4], [-0.26, 8.39, 27.27], [0.13, 12.64, 27.6], [4.39, 10.37, 27.43], [-0.36, 12.05, 49.44], [2.22, 7.98, 49.39], [2.47, 4.83, 49.05], [-1.02, 8.96, 49.08], [1.14, 2.09, 48.51], [1.14, 14.79, 48.26], [-1.8, 10.83, 48.6], [3.44, 6.59, 48.56], [-4.93, 8.57, 47.88], [0.73, 12.77, 48.03], [1.01, 4.04, 47.96], [0.65, 8.36, 48.22], [-2.4, 6.45, 47.8], [3.65, 10.55, 47.7], [0.2, 6.19, 47.72], [1.29, 10.35, 47.64], [5.03, 8.74, 46.9], [2.68, 12.67, 47.25], [-3.24, 8.33, 46.86], [-0.68, 3.53, 46.74], [2.46, 7.45, 46.66], [-0.53, 12.18, 46.52], [-0.18, 8.55, 46.21], [2.03, 4.41, 46.26], [-1.9, 6.25, 45.66], [3.15, 10.36, 45.58], [0.87, 6.32, 45.7], [0.75, 10.44, 45.56], [-2.03, 4.21, 45.28], [3.84, 8.31, 45.25], [-2.04, 8.39, 45.2], [-2.09, 12.55, 45.15], [0.75, 2.23, 44.88], [1.0, 14.61, 44.79], [-2.51, 10.44, 44.82], [4.35, 6.28, 44.79], [2.16, 12.92, 44.0], [5.37, 8.92, 43.97], [-0.44, 3.87, 43.98], [-3.61, 7.83, 43.94], [-0.7, 12.0, 43.61], [2.48, 8.03, 43.57], [2.45, 4.76, 43.57], [-0.77, 8.76, 43.55], [1.36, 2.15, 42.71], [0.36, 14.62, 42.71], [-1.93, 10.44, 42.71], [3.65, 6.36, 42.7], [-4.98, 8.4, 42.37], [0.87, 12.55, 42.34], [0.87, 4.23, 42.33], [0.86, 8.4, 42.3], [-2.2, 6.37, 41.97], [3.92, 10.44, 41.96], [0.36, 6.3, 41.95], [1.36, 10.48, 41.96], [5.08, 8.76, 41.12], [2.45, 13.09, 41.09], [-3.36, 8.03, 41.1], [-0.69, 3.67, 41.06], [2.22, 7.84, 40.73], [-0.44, 12.19, 40.69], [-0.47, 8.92, 40.69], [2.15, 4.6, 40.67], [-1.56, 6.31, 39.83], [3.28, 10.46, 39.83], [0.99, 6.28, 39.83], [0.73, 10.52, 39.82], [-2.06, 4.24, 39.49], [3.79, 8.39, 39.46], [-2.05, 8.39, 39.45], [-2.06, 12.56, 39.42], [0.72, 2.21, 39.09], [1.0, 14.6, 39.08], [-2.56, 10.46, 39.07], [4.28, 6.32, 39.08], [2.16, 12.92, 38.24], [5.37, 8.92, 38.21], [-0.44, 3.87, 38.22], [-3.61, 7.83, 38.17], [-0.7, 12.0, 37.85], [2.48, 8.03, 37.81], [2.45, 4.76, 37.81], [-0.77, 8.76, 37.79], [1.36, 2.15, 36.95], [0.36, 14.62, 36.95], [-1.93, 10.44, 36.95], [3.65, 6.36, 36.94], [-4.98, 8.4, 36.61], [0.87, 12.55, 36.58], [0.87, 4.23, 36.57], [0.86, 8.4, 36.54], [-2.2, 6.37, 36.21], [3.92, 10.44, 36.2], [0.36, 6.3, 36.19], [1.36, 10.48, 36.2], [5.08, 8.76, 35.36], [2.45, 13.09, 35.33], [-3.36, 8.03, 35.34], [-0.69, 3.67, 35.29], [2.24, 7.82, 35.03], [-0.47, 12.14, 34.92], [-0.45, 8.86, 34.89], [2.11, 4.56, 34.82], [-1.55, 6.31, 34.09], [3.33, 10.46, 34.08], [0.95, 6.32, 34.11], [0.75, 10.48, 34.07], [-2.05, 4.24, 33.72], [3.8, 8.34, 33.75], [-2.04, 8.33, 33.6], [-2.03, 12.56, 33.63], [0.73, 2.22, 33.43], [1.01, 14.67, 33.21], [-2.69, 10.41, 33.38], [4.11, 6.23, 33.29], [2.21, 12.84, 32.38], [5.59, 8.62, 32.77], [-0.36, 4.05, 32.55], [-3.52, 7.78, 32.22], [-0.64, 11.79, 32.07], [2.55, 8.22, 32.15], [2.74, 4.35, 31.66], [-0.76, 8.77, 32.01], [1.16, 2.11, 31.28], [0.34, 14.51, 31.19], [-2.26, 10.52, 31.23], [3.54, 6.47, 31.08], [-5.18, 8.44, 30.95], [0.93, 12.21, 30.97], [0.82, 4.51, 30.97], [0.93, 8.46, 31.06], [-3.16, 6.25, 29.68], [3.86, 10.56, 30.09], [1.18, 6.5, 30.59], [1.58, 10.31, 30.42], [4.7, 8.61, 29.99], [1.37, 12.95, 29.06], [-4.29, 7.92, 29.13], [-0.07, 3.96, 29.35]], "relaxed_positions_A": [[-1.53, 10.0, 6.56], [-0.41, 3.92, 7.3], [5.42, 8.0, 7.36], [4.08, 6.08, 6.72], [1.47, 7.96, 8.9], [-2.9, 10.12, 8.83], [2.93, 5.97, 8.91], [1.48, 3.97, 9.07], [-1.47, 14.24, 10.95], [-0.02, 8.09, 11.07], [-0.02, 3.9, 11.06], [-1.51, 10.24, 11.09], [1.46, 3.85, 13.04], [2.92, 6.02, 13.12], [-2.92, 10.18, 13.12], [1.46, 8.18, 13.21], [-1.46, 10.13, 15.12], [0.0, 12.29, 15.2], [0.0, 8.13, 15.2], [-1.46, 14.46, 15.29], [1.46, 8.08, 17.2], [-2.92, 10.24, 17.28], [2.92, 6.08, 17.28], [1.46, 4.09, 17.37], [-1.46, 14.35, 19.28], [0.0, 8.19, 19.36], [0.0, 12.35, 19.36], [-1.46, 10.36, 19.45], [1.46, 3.98, 21.36], [2.92, 6.15, 21.44], [-2.92, 10.31, 21.44], [1.46, 8.31, 21.53], [-1.52, 10.23, 23.52], [0.06, 4.05, 23.58], [-0.03, 8.25, 23.47], [4.38, 6.27, 23.62], [1.5, 8.09, 25.42], [-2.84, 10.34, 25.85], [3.03, 6.11, 25.7], [1.5, 4.18, 25.78], [4.17, 5.95, 27.85], [-0.16, 16.37, 27.79], [-0.23, 4.11, 27.55], [-1.25, 10.59, 28.05], [4.31, 10.0, 6.56], [-0.41, 12.24, 7.3], [-0.42, 8.0, 7.36], [-1.76, 6.08, 6.72], [-4.37, 7.96, 8.9], [2.94, 10.12, 8.83], [-2.91, 5.97, 8.91], [1.48, 12.29, 9.07], [-1.47, 5.92, 10.95], [-0.02, 16.42, 11.07], [-0.02, 12.22, 11.06], [4.33, 10.24, 11.09], [1.46, 12.17, 13.04], [-2.92, 6.02, 13.12], [2.92, 10.18, 13.12], [-4.38, 8.18, 13.21], [4.38, 10.13, 15.12], [0.0, 3.97, 15.2], [0.0, 16.45, 15.2], [-1.46, 6.13, 15.29], [-4.38, 8.08, 17.2], [2.92, 10.24, 17.28], [-2.92, 6.08, 17.28], [1.46, 12.41, 17.37], [-1.46, 6.03, 19.28], [0.0, 16.52, 19.36], [0.0, 4.03, 19.36], [4.38, 10.36, 19.45], [1.46, 12.3, 21.36], [-2.92, 6.15, 21.44], [2.92, 10.31, 21.44], [-4.38, 8.31, 21.53], [4.39, 10.25, 23.4], [-0.06, 12.39, 23.48], [0.02, 16.6, 23.55], [-1.41, 6.23, 23.53], [-4.44, 8.24, 25.59], [2.78, 10.34, 25.44], [-3.0, 6.28, 25.38], [1.48, 12.57, 25.56], [-1.59, 6.17, 27.36], [-0.23, 8.39, 27.28], [0.14, 12.63, 27.59], [4.37, 10.35, 27.45], [-0.35, 12.04, 49.47], [2.23, 7.98, 49.41], [2.47, 4.83, 49.07], [-1.01, 8.95, 49.1], [1.15, 2.09, 48.54], [1.15, 14.79, 48.29], [-1.79, 10.82, 48.62], [3.44, 6.59, 48.59], [-4.92, 8.56, 47.9], [0.74, 12.77, 48.05], [1.02, 4.04, 47.98], [0.66, 8.36, 48.25], [-2.4, 6.45, 47.82], [3.66, 10.55, 47.72], [0.21, 6.18, 47.75], [1.29, 10.34, 47.66], [5.04, 8.74, 46.92], [2.68, 12.67, 47.27], [-3.23, 8.33, 46.88], [-0.68, 3.52, 46.76], [2.47, 7.44, 46.68], [-0.53, 12.18, 46.55], [-0.18, 8.55, 46.23], [2.04, 4.4, 46.29], [-1.89, 6.25, 45.68], [3.16, 10.36, 45.61], [0.87, 6.32, 45.72], [0.75, 10.44, 45.59], [-2.03, 4.21, 45.3], [3.85, 8.31, 45.28], [-2.03, 8.38, 45.22], [-2.08, 12.54, 45.18], [0.75, 2.23, 44.9], [1.0, 14.61, 44.82], [-2.51, 10.44, 44.85], [4.36, 6.28, 44.82], [2.17, 12.91, 44.02], [5.37, 8.92, 44.0], [-0.43, 3.87, 44.0], [-3.6, 7.82, 43.96], [-0.69, 12.0, 43.63], [2.49, 8.03, 43.59], [2.46, 4.76, 43.6], [-0.76, 8.75, 43.57], [1.37, 2.15, 42.74], [0.36, 14.62, 42.74], [-1.92, 10.44, 42.73], [3.66, 6.36, 42.72], [-4.97, 8.39, 42.39], [0.87, 12.55, 42.37], [0.87, 4.23, 42.35], [0.87, 8.39, 42.33], [-2.19, 6.37, 42.0], [3.92, 10.43, 41.99], [0.37, 6.3, 41.98], [1.37, 10.47, 41.98], [5.08, 8.75, 41.14], [2.45, 13.08, 41.12], [-3.35, 8.03, 41.12], [-0.68, 3.66, 41.08], [2.23, 7.84, 40.75], [-0.43, 12.19, 40.71], [-0.46, 8.92, 40.72], [2.16, 4.59, 40.69], [-1.55, 6.31, 39.86], [3.28, 10.46, 39.86], [1.0, 6.28, 39.85], [0.74, 10.52, 39.84], [-2.05, 4.23, 39.51], [3.79, 8.39, 39.48], [-2.05, 8.39, 39.47], [-2.05, 12.55, 39.45], [0.73, 2.2, 39.12], [1.0, 14.59, 39.11], [-2.55, 10.46, 39.1], [4.29, 6.31, 39.1], [2.17, 12.91, 38.26], [5.37, 8.92, 38.24], [-0.43, 3.87, 38.24], [-3.6, 7.82, 38.2], [-0.69, 12.0, 37.87], [2.49, 8.03, 37.83], [2.46, 4.76, 37.84], [-0.76, 8.75, 37.81], [1.37, 2.15, 36.98], [0.36, 14.62, 36.98], [-1.92, 10.44, 36.97], [3.66, 6.36, 36.96], [-4.97, 8.39, 36.63], [0.87, 12.55, 36.6], [0.87, 4.23, 36.59], [0.87, 8.39, 36.57], [-2.19, 6.37, 36.24], [3.92, 10.43, 36.23], [0.37, 6.3, 36.22], [1.37, 10.47, 36.22], [5.08, 8.75, 35.38], [2.45, 13.08, 35.36], [-3.35, 8.03, 35.36], [-0.68, 3.66, 35.32], [2.23, 7.83, 35.03], [-0.45, 12.14, 34.93], [-0.45, 8.87, 34.93], [2.12, 4.56, 34.85], [-1.53, 6.3, 34.12], [3.32, 10.46, 34.11], [0.95, 6.31, 34.14], [0.76, 10.48, 34.1], [-2.05, 4.23, 33.74], [3.81, 8.35, 33.77], [-2.03, 8.33, 33.64], [-2.03, 12.55, 33.66], [0.74, 2.21, 33.45], [0.99, 14.66, 33.23], [-2.67, 10.42, 33.4], [4.11, 6.23, 33.32], [2.18, 12.83, 32.44], [5.57, 8.65, 32.76], [-0.35, 4.02, 32.58], [-3.53, 7.78, 32.28], [-0.64, 11.8, 32.08], [2.59, 8.25, 32.14], [2.74, 4.35, 31.71], [-0.73, 8.78, 32.06], [1.19, 2.11, 31.29], [0.32, 14.5, 31.21], [-2.23, 10.53, 31.26], [3.58, 6.46, 31.1], [-5.14, 8.44, 30.97], [0.93, 12.26, 30.98], [0.81, 4.48, 30.98], [0.94, 8.46, 31.08], [-3.12, 6.22, 29.61], [3.85, 10.53, 30.12], [1.18, 6.48, 30.65], [1.58, 10.32, 30.44], [4.73, 8.59, 30.01], [1.36, 12.95, 29.05], [-4.28, 7.9, 29.14], [-0.12, 3.98, 29.37]], "largest_force_eV_per_A": 0.035}, "notes_on_the_results": {"warnings": ["The joined cell has rearranged, moving an atom of Bi in BiScO₃ by 1.3 Å, and another search could end elsewhere.", "Alone, the slab of BiScO₃ has rearranged, moving an atom of Bi by 1.7 Å. Its bare levels are that slab's, and the work is measured against it.", "The joined cell is the search's own, and wasn't started again from the lower bare film, so it may not be the lowest. A lower one would have a higher work, and could have another line-up and dipole.", "The comparison with measurements had each search's own bare slabs and joined cell, so it doesn't test a work that is found this way.", "The comparison with measurements had no search of the whole zone, and took every spin–orbit shift from r²SCAN, so it doesn't test how the edges of BiScO₃ are found here."]}, "run_times": ["structure search with the learned potential PET-MAD and D3 (228 atoms): 1,023 s on 16 vCPUs (Intel Xeon).", "r²SCAN+rVV10 potentials and edges of a bulk crystal in our DFT code, 2 runs (4 to 20 atoms): 6 to 12 s each on 16 vCPUs (AMD EPYC).", "HSE06 band edges of a bulk crystal in our DFT code (4 atoms): 7 s on 16 vCPUs (AMD EPYC).", "HSE06 band edges of a bulk crystal in our DFT code (20 atoms): 8 s on 60 vCPUs (AMD EPYC).", "r²SCAN+rVV10 relaxation of a slab in our DFT code, 3 runs (88 to 228 atoms): 127 to 794 s each on 16 vCPUs (Intel Xeon).", "r²SCAN+rVV10 single point of a slab in our DFT code, 3 runs (88 to 228 atoms): 55 to 365 s each on 16 vCPUs (AMD EPYC, Intel Xeon).", "r²SCAN+rVV10 relaxation of the film that starts from the table's slab in our DFT code (140 atoms): 181 s on 16 vCPUs (Intel Xeon).", "r²SCAN+rVV10 single point of the film that starts from the table's slab in our DFT code (140 atoms): 72 s on 16 vCPUs (Intel Xeon).", "HSE06 band edges of InGaAs₂, at listed points and over the zone, in our DFT code (4 atoms): 11 s on 16 vCPUs (Intel Xeon).", "HSE06 band edges of BiScO₃, at listed points and over the zone, in our DFT code (20 atoms): 48 s on 16 vCPUs (Intel Xeon).", "HSE06 band edges of BiScO₃ over the zone, without and with spin–orbit coupling, each started from r²SCAN, in our DFT code (20 atoms): 552 s on 16 vCPUs (Intel Xeon)."]}